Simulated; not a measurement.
{"formula": "Ti2Rh9Sn", "space_group": "P4/mmm", "property": "plasma frequency and Fermi velocity", "method": {"name": "r²SCAN", "program": "The DFT code and BoltzTraP2 26.3.1", "known_error": "In our tests on 28 metals, its plasma frequencies missed the measured ones by 13% in the median and were mostly too high, most of all in the magnets Fe and FeSn, at 1.7 and 2.6 times the measured."}, "notes": ["BoltzTraP2 interpolated the bands from 767 irreducible k-points. The sums over the Fermi surface are at 300 K, without spin–orbit coupling. The plasma frequency is Drude's, unscreened. All electrons are taken to have one mean free path λ, which isn't calculated. Correlations that make electrons heavier are left out."], "structure": {"cell": {"a": 3.855, "c": 11.58}, "sites": [["Ti", "2g", 0, 0, 0.3329], ["Rh", "1c", 0.5, 0.5, 0], ["Rh", "2e", 0, 0.5, 0.5], ["Rh", "2h", 0.5, 0.5, 0.3375], ["Rh", "4i", 0, 0.5, 0.1755], ["Sn", "1a", 0, 0, 0]], "relaxed_in": "r²SCAN", "starting_structure": "a guess, made by putting other elements into another crystal's structure, and relaxing or resizing it with learned potentials"}, "values": {"plasma_frequency_eV": 4.49, "rms_fermi_velocity_1e5_m_per_s": 3.8, "resistivity_times_mean_free_path_1e-16_ohm_m2": 10.1, "lowest_plasma_frequency_eV": 3.46, "highest_plasma_frequency_eV": 4.93, "resistivity_times_mean_free_path_along_best_axis_1e-16_ohm_m2": 8.54, "resistivity_times_mean_free_path_along_worst_axis_1e-16_ohm_m2": 16.2}, "ground_state": {"method": "r²SCAN", "program": "dft", "energy_above_hull_meV_per_atom": 0, "magnetic_order": "none"}, "notes_on_the_results": {"notes": ["The plasma frequency is 4.93 eV in the ab plane and 3.46 along c, with a root mean square of 4.49. On their own k-mesh, these sums have 0.77 states per eV and atom at the Fermi level.", "The resistivity times λ is 8.54 × 10⁻¹⁶ Ω m² in the ab plane and 16.2 along c, with a harmonic mean of 10.1."]}, "run_times": {"this_property": ["r²SCAN single point with band energies (12 atoms, 256 k-points, bands at 56 k-points): 19 s on 4 vCPUs (AMD EPYC).", "r²SCAN single point with band energies, 6 runs (12 atoms, 256 k-points): from 12 s (bands at 126 k-points) to 28 s (bands at 767 k-points) on 16 vCPUs (AMD EPYC), summing to 2.1 min.", "BoltzTraP2, band interpolation and Boltzmann transport, 4 runs (12 atoms, 14 bands): from 3 s (56 irreducible k-points) to 9 s (767 irreducible k-points) on 4 vCPUs (Intel Xeon), summing to 21 s.", "Together these used 36 vCPU-minutes."]}}